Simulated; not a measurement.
{"material": "R-3m BaGeF₆(01-12) on Pm-3m ScF₃(110)", "family": "junctions of semiconductors and insulators", "design": {"substrate": "ScF3", "film": "BaGeF6", "fit": 1}, "method": "One abrupt interface between two stoichiometric slabs in vacuum, at 0 K, with the film strained to the substrate. Indices are on the axes of each space group's standard setting. Each crystal was relaxed beforehand in r²SCAN+rVV10 in VASP. The learned potential PET-MAD ranked its faces and endings, and with D3 chose the arrangement, and but for magnetic metals and some other magnets set the film's thinning and inner displacements and each slab's far face, which DFT holds as they are. r²SCAN+rVV10 in our DFT code (PAW, 480 eV, dipole correction) relaxed up to 6 Å on each side of the interface, and the same atoms of each slab alone, for up to three pairs of endings. The values are those of the pair with the highest work of separation less the cost of its two cuts, which is the potential's less what the bare slabs gain in DFT. Band edges are those of the unstrained bulk crystals in HSE06, plus any spin–orbit shift from r²SCAN in VASP, lined up by the atoms' potentials in each slab's middle, and followed to the interface along any field there.", "check_against_measurements": {"summary": "The valence offsets were compared with published measurements on 103 pairs, whatever face was measured, and the conduction offsets on 40, many of them derived from measured gaps. They were 0.91 and 0.93 eV off (root mean square). Half of the valence offsets were within 0.38 eV, but 19 missed by over 1 eV, and the worst by 3.9 eV. Sorted afterwards, those with a face that is said to be made neutral by a partly filled plane, or with a warning of a field, did no better than predicting no change, and those with a gap of over 6 eV were about 1.2 eV off. The work and the dipole are unchecked. About a fifth of the library was added after this comparison: most of its magnets, ordered alloys and semimetals, every crystal of over 24 atoms, and those with Pr, Nd or a noble gas.", "properties": {"valence offset": {"bar": "missed, with a mean error in a change of 0.92 eV, against a bar of 0.35 and 1.76 for predicting no change", "least_change_taken_as_resolved": "0.95 eV"}, "conduction offset": {"bar": "missed, with a mean error in a change of 0.70 eV, against a bar of 0.35 and 1.42 for predicting no change", "least_change_taken_as_resolved": "0.95 eV"}}}, "warnings": ["Nothing tests how far the two crystals would react in time, or whether this interface could be grown. Other faces, endings or oxygen contents can give very different values."], "caution": "Some of these results are doubtful; see the notes after them.", "substrate": {"formula": "ScF3", "space_group": "Pm-3m", "lattice_lengths_A": [4.032, 4.032, 4.032], "face": "(110)", "cells_in_the_ending": 1, "outer_planes_before_relaxing": "F, ScF at 1.4 Å, F₂ at 2.9 Å (the cut goes through a plane of F₂, and leaves it partly filled, with F)", "on_the_relaxed_bare_face": "each element's outermost atom lies at a depth of 0.0 Å for F and 1.8 Å for Sc", "hse06_gap_eV": 8.79, "r2scan_rvv10_gap_without_spin_orbit_coupling_eV": 6.98, "spin_orbit_coupling_included": false, "bare_ionisation_energy_eV": 12.95, "bare_electron_affinity_eV": 4.16}, "film": {"formula": "BaGeF6", "space_group": "R-3m", "lattice_lengths_A": [7.271, 7.271, 7.058], "face": "(01-12)", "cells_in_the_ending": 1, "outer_planes_before_relaxing": "F, F₂ at 1.1 Å, BaGe at 1.6 Å, F₂ at 2.2 Å (the cut goes through a plane of F₂, and leaves it partly filled, with F)", "on_the_relaxed_bare_face": "each element's outermost atom lies at a depth of 0.0 Å for F, 1.5 Å for Ge and 1.8 Å for Ba", "note": "The lattice lengths are the unstrained crystal's, and the bare levels the strained film's.", "hse06_gap_eV": 8.56, "r2scan_rvv10_gap_without_spin_orbit_coupling_eV": 7.0, "spin_orbit_coupling_included": true, "bare_ionisation_energy_eV": 10.58, "bare_electron_affinity_eV": 2.02}, "fit": "2 cells of BaGeF₆(01-12) on 3 of ScF₃(110), with [2-1-10] along [1-11], in 69.0 Å² and 180 atoms; the film is strained by +2.6% and −4.0% in the plane and +0.4% along its normal", "values": {"valence_offset_eV": 0.34, "conduction_offset_eV": 0.1, "work_of_separation_J_per_m2": 0.97, "shortest_distance_across_A": 2.1, "interface_dipole_eV": -2.04, "alignment": "between types I and II, as the two conduction edges are nearly level"}, "standard_errors": {}, "definitions": {"valence_offset_eV": "The film's valence edge less the substrate's.", "conduction_offset_eV": "The film's conduction edge less the substrate's.", "work_of_separation_J_per_m2": "The energy to part the interface into two relaxed slabs, with the film still strained.", "shortest_distance_across_A": "The shortest distance between an atom of the substrate and one of the film.", "interface_dipole_eV": "How far joining raises the film's levels against the substrate's, from where a common vacuum level puts them."}, "search": ["the learned potential PET-MAD, with D3's dispersion, relaxed 32 placings, and has a work of separation of 0.91 J/m² for this one", "ScF₃ ends, before relaxing and in one cell of its face, in F, ScF at 1.4 Å, F₂ at 2.9 Å (the cut goes through a plane of F₂, and leaves it partly filled, with F)", "BaGeF₆ ends, before relaxing and in one cell of its face, in F, F₂ at 1.1 Å, BaGe at 1.6 Å, F₂ at 2.2 Å (the cut goes through a plane of F₂, and leaves it partly filled, with F)"], "other_endings": [], "bonding": "shortest distance across 2.10 Å (F–Sc, the film's atom first); contacts within 1.17 times their covalent radii and 0.7 Å of both atoms' shortest: F–Sc 4.4 per nm² at 2.10–2.27 Å, Ba–F 8.7 per nm² at 2.54–3.03 Å", "structure": {"cell_A": [[4.032, 5.701, 0.0], [-8.063, 5.701, 0.0], [0.0, 0.0, 51.84]], "symbols": "F Sc F F F Sc F F F Sc F F F Sc F F F Sc F F F Sc F F F Sc F F F Sc F F F Sc F F F Sc F F F Sc F F F Sc F F F Sc F F F Sc F F F Sc F F F Sc F F F Sc F F F Sc F F F Sc F F F Sc F F F Sc F F F F F Ba Ge F F F F F F Ba Ge F F F F F F Ba Ge F F F F F F Ba Ge F F F F F F Ba Ge F F F F F F Ba Ge F F F F F F Ba Ge F F F F F F Ba Ge F F F F F F Ba Ge F F F F F F Ba Ge F F F F F F Ba Ge F F F F F F Ba Ge F F F", "substrate_atoms": 84, "positions_from_the_learned_potential_A": [[-4.03, 6.42, 6.5], [-4.03, 5.71, 8.19], [-2.01, 5.47, 8.22], [-4.03, 9.79, 9.42], [-4.03, 7.08, 9.59], [-4.03, 8.56, 10.98], [-2.01, 8.55, 11.0], [-4.03, 7.13, 12.4], [-4.03, 9.98, 12.4], [-4.03, 5.7, 13.82], [-2.02, 5.7, 13.82], [-4.03, 9.98, 15.25], [-4.03, 7.13, 15.25], [-4.03, 8.55, 16.67], [-2.02, 8.55, 16.67], [-4.03, 7.13, 18.1], [-4.03, 9.98, 18.1], [-4.03, 5.7, 19.52], [-2.02, 5.7, 19.52], [-4.03, 9.98, 20.95], [-4.03, 7.13, 20.95], [-4.01, 8.55, 22.35], [-2.0, 8.53, 22.27], [-3.97, 7.21, 23.87], [-3.77, 10.1, 23.59], [-4.09, 5.77, 25.24], [-1.93, 5.7, 25.54], [-3.89, 6.91, 26.79], [-0.0, 0.72, 6.5], [0.01, 0.01, 8.19], [-6.04, 5.47, 8.22], [-0.0, 4.08, 9.42], [0.0, 1.38, 9.59], [0.0, 2.85, 10.98], [-6.04, 8.55, 11.0], [0.0, 1.43, 12.4], [0.0, 4.28, 12.4], [0.0, 0.0, 13.82], [-6.05, 5.7, 13.82], [0.0, 4.28, 15.25], [-0.0, 1.43, 15.25], [-0.0, 2.85, 16.67], [2.02, 2.85, 16.67], [-0.0, 1.43, 18.1], [-0.0, 4.28, 18.1], [0.0, 0.0, 19.52], [-6.05, 5.7, 19.52], [0.0, 4.28, 20.95], [-0.0, 1.43, 20.95], [0.0, 2.86, 22.35], [2.03, 2.93, 22.39], [0.13, 1.55, 23.82], [-0.16, 4.34, 23.73], [3.93, 5.66, 25.06], [-6.11, 5.89, 25.18], [-4.98, 9.89, 25.97], [-0.0, 6.42, 6.5], [0.01, 5.71, 8.19], [2.02, 5.47, 8.22], [-4.03, 4.08, 9.42], [0.0, 7.08, 9.59], [-4.03, 2.85, 10.98], [-2.01, 2.85, 11.0], [0.0, 7.13, 12.4], [-4.03, 4.28, 12.4], [-0.0, 5.7, 13.82], [2.02, 5.7, 13.82], [-4.03, 4.28, 15.25], [-0.0, 7.13, 15.25], [-4.03, 2.85, 16.67], [-2.02, 2.85, 16.67], [-0.0, 7.13, 18.1], [-4.03, 4.28, 18.1], [-0.0, 5.7, 19.52], [2.02, 5.7, 19.52], [-4.03, 4.28, 20.95], [-0.0, 7.13, 20.95], [-4.03, 2.85, 22.4], [-2.03, 2.78, 22.37], [-0.23, 7.28, 23.97], [-3.96, 4.34, 23.81], [0.16, 5.65, 25.15], [1.99, 5.94, 24.46], [0.28, 4.4, 26.62], [0.68, 4.08, 45.34], [-0.99, 6.96, 44.32], [-2.55, 4.73, 44.31], [-2.61, 2.16, 43.57], [1.38, 3.61, 43.82], [-0.29, 3.28, 43.1], [1.11, 5.3, 43.12], [-0.62, 0.73, 42.21], [2.01, 3.19, 42.17], [-2.4, 3.53, 41.14], [0.23, 7.21, 41.13], [-0.01, 4.59, 40.64], [-0.04, 0.34, 40.55], [2.33, 5.7, 39.98], [-0.3, 2.02, 40.0], [2.02, 3.15, 39.14], [-3.47, 2.78, 38.91], [0.23, 5.95, 38.05], [-1.22, 3.93, 38.05], [-1.45, 1.34, 37.48], [-1.45, 5.62, 37.48], [0.9, 2.43, 36.9], [2.35, 4.45, 36.91], [-3.46, 2.75, 36.05], [-0.89, 5.23, 35.82], [-1.22, 2.7, 34.96], [1.37, 6.38, 34.96], [1.14, 3.79, 34.39], [-2.9, 2.36, 34.39], [-4.57, 10.58, 33.81], [-7.16, 6.9, 33.82], [-0.87, 5.2, 32.96], [-2.33, 1.98, 32.73], [1.37, 5.25, 31.93], [0.1, 3.13, 31.84], [-0.29, 0.53, 31.21], [-0.26, 4.81, 31.31], [-1.87, 4.3, 30.68], [-0.71, 6.49, 30.81], [1.44, 7.43, 29.53], [0.41, 4.56, 29.67], [-0.18, 2.07, 28.9], [2.71, 5.62, 28.43], [-1.74, 5.88, 28.31], [-1.68, 1.63, 27.99], [0.87, 6.84, 26.97], [-2.03, 3.3, 27.57], [-0.62, 1.4, 26.51], [-3.35, 6.94, 45.34], [-5.03, 9.81, 44.32], [-6.58, 7.58, 44.31], [-6.65, 5.01, 43.57], [-2.65, 6.46, 43.82], [-4.33, 6.13, 43.1], [-2.92, 8.15, 43.12], [-4.65, 3.58, 42.21], [-2.02, 6.04, 42.17], [-6.44, 6.38, 41.14], [-3.8, 10.06, 41.13], [-4.04, 7.45, 40.64], [-4.07, 3.19, 40.55], [-1.7, 8.55, 39.98], [-4.33, 4.87, 40.0], [-2.02, 6.0, 39.14], [-7.5, 5.63, 38.91], [-3.8, 8.8, 38.05], [-5.25, 6.78, 38.05], [-5.48, 4.19, 37.48], [-5.48, 8.47, 37.48], [-3.13, 5.28, 36.9], [-1.68, 7.3, 36.91], [-7.49, 5.6, 36.05], [-4.92, 8.08, 35.82], [-5.25, 5.55, 34.96], [-2.66, 9.23, 34.96], [-2.9, 6.64, 34.39], [-6.93, 5.21, 34.39], [-0.54, 7.73, 33.81], [-3.13, 4.05, 33.82], [-4.91, 8.05, 32.96], [-6.36, 4.83, 32.73], [-2.69, 8.1, 31.93], [-3.96, 6.0, 31.84], [-4.32, 3.38, 31.33], [-4.32, 7.69, 31.3], [-5.91, 7.18, 30.66], [-4.75, 9.36, 30.76], [-2.38, 10.18, 29.86], [-3.6, 7.45, 29.66], [-4.1, 4.93, 29.04], [-1.04, 8.41, 28.66], [-5.72, 8.68, 28.07], [-5.63, 4.38, 28.23], [-3.01, 9.42, 27.45], [-6.17, 6.04, 27.9], [-4.64, 4.3, 26.66]], "relaxed_positions_A": [[-4.03, 6.42, 6.5], [-4.03, 5.71, 8.19], [-2.01, 5.47, 8.22], [-4.03, 9.79, 9.42], [-4.03, 7.08, 9.59], [-4.03, 8.56, 10.98], [-2.01, 8.55, 11.0], [-4.03, 7.13, 12.4], [-4.03, 9.98, 12.4], [-4.03, 5.7, 13.82], [-2.02, 5.7, 13.82], [-4.03, 9.98, 15.25], [-4.03, 7.13, 15.25], [-4.03, 8.55, 16.67], [-2.02, 8.55, 16.67], [-4.03, 7.13, 18.1], [-4.03, 9.98, 18.1], [-4.03, 5.7, 19.52], [-2.02, 5.7, 19.52], [-4.03, 9.98, 20.95], [-4.03, 7.13, 20.95], [-4.01, 8.56, 22.35], [-2.0, 8.53, 22.27], [-3.97, 7.2, 23.86], [-3.77, 10.1, 23.59], [-4.08, 5.77, 25.24], [-1.93, 5.69, 25.54], [-3.87, 6.92, 26.79], [-0.0, 0.72, 6.5], [0.01, 0.01, 8.19], [-6.04, 5.47, 8.22], [-0.0, 4.08, 9.42], [0.0, 1.38, 9.59], [0.0, 2.85, 10.98], [-6.04, 8.55, 11.0], [0.0, 1.43, 12.4], [0.0, 4.28, 12.4], [0.0, 0.0, 13.82], [-6.05, 5.7, 13.82], [0.0, 4.28, 15.25], [0.0, 1.43, 15.25], [0.0, 2.85, 16.67], [2.02, 2.85, 16.67], [0.0, 1.43, 18.1], [0.0, 4.28, 18.1], [0.0, 0.0, 19.52], [-6.05, 5.7, 19.52], [0.0, 4.28, 20.95], [0.0, 1.43, 20.95], [0.0, 2.85, 22.36], [2.03, 2.93, 22.4], [0.13, 1.54, 23.82], [-0.14, 4.33, 23.73], [3.94, 5.66, 25.07], [-6.11, 5.89, 25.2], [-5.01, 9.89, 25.94], [-0.0, 6.42, 6.5], [0.01, 5.71, 8.19], [2.02, 5.47, 8.22], [-4.03, 4.08, 9.42], [0.0, 7.08, 9.59], [-4.03, 2.85, 10.98], [-2.01, 2.85, 11.0], [0.0, 7.13, 12.4], [-4.03, 4.28, 12.4], [0.0, 5.7, 13.82], [2.02, 5.7, 13.82], [-4.03, 4.28, 15.25], [0.0, 7.13, 15.25], [-4.03, 2.85, 16.67], [-2.02, 2.85, 16.67], [0.0, 7.13, 18.1], [-4.03, 4.28, 18.1], [0.0, 5.7, 19.52], [2.02, 5.7, 19.52], [-4.03, 4.28, 20.95], [0.0, 7.13, 20.95], [-4.04, 2.85, 22.4], [-2.02, 2.77, 22.38], [-0.23, 7.28, 23.96], [-3.96, 4.33, 23.81], [0.16, 5.66, 25.15], [1.99, 5.95, 24.46], [0.28, 4.4, 26.62], [0.68, 4.08, 45.31], [-1.0, 6.95, 44.29], [-2.55, 4.72, 44.28], [-2.62, 2.15, 43.54], [1.38, 3.6, 43.79], [-0.3, 3.27, 43.07], [1.11, 5.3, 43.09], [-0.62, 0.72, 42.18], [2.0, 3.18, 42.14], [-2.41, 3.52, 41.11], [0.23, 7.2, 41.1], [-0.01, 4.59, 40.61], [-0.04, 0.33, 40.52], [2.32, 5.69, 39.95], [-0.3, 2.01, 39.97], [2.01, 3.14, 39.11], [-3.48, 2.78, 38.88], [0.23, 5.95, 38.02], [-1.22, 3.92, 38.02], [-1.45, 1.33, 37.45], [-1.45, 5.61, 37.45], [0.9, 2.43, 36.87], [2.35, 4.44, 36.88], [-3.46, 2.74, 36.02], [-0.89, 5.22, 35.79], [-1.22, 2.69, 34.93], [1.36, 6.37, 34.93], [1.13, 3.78, 34.35], [-2.9, 2.36, 34.36], [-4.58, 10.58, 33.78], [-7.16, 6.89, 33.79], [-0.88, 5.19, 32.93], [-2.34, 1.97, 32.69], [1.37, 5.23, 31.9], [0.09, 3.12, 31.82], [-0.28, 0.52, 31.2], [-0.26, 4.81, 31.29], [-1.87, 4.3, 30.66], [-0.7, 6.49, 30.78], [1.41, 7.45, 29.51], [0.41, 4.56, 29.64], [-0.19, 2.06, 28.89], [2.68, 5.62, 28.43], [-1.76, 5.88, 28.3], [-1.7, 1.63, 27.99], [0.87, 6.85, 26.96], [-2.02, 3.3, 27.57], [-0.62, 1.39, 26.52], [-3.35, 6.93, 45.31], [-5.03, 9.8, 44.29], [-6.58, 7.57, 44.28], [-6.65, 5.0, 43.54], [-2.66, 6.45, 43.79], [-4.33, 6.12, 43.07], [-2.92, 8.15, 43.09], [-4.65, 3.57, 42.18], [-2.03, 6.03, 42.14], [-6.44, 6.37, 41.11], [-3.81, 10.05, 41.1], [-4.04, 7.44, 40.61], [-4.07, 3.18, 40.52], [-1.71, 8.55, 39.95], [-4.34, 4.87, 39.97], [-2.02, 6.0, 39.11], [-7.51, 5.63, 38.88], [-3.81, 8.8, 38.02], [-5.25, 6.77, 38.02], [-5.49, 4.18, 37.45], [-5.49, 8.46, 37.45], [-3.13, 5.28, 36.87], [-1.68, 7.29, 36.88], [-7.5, 5.59, 36.02], [-4.92, 8.07, 35.79], [-5.25, 5.54, 34.93], [-2.67, 9.22, 34.93], [-2.9, 6.63, 34.35], [-6.93, 5.21, 34.36], [-0.55, 7.72, 33.78], [-3.13, 4.04, 33.79], [-4.91, 8.04, 32.93], [-6.37, 4.82, 32.69], [-2.68, 8.09, 31.9], [-3.96, 5.99, 31.8], [-4.32, 3.38, 31.31], [-4.31, 7.69, 31.27], [-5.92, 7.18, 30.65], [-4.75, 9.35, 30.74], [-2.39, 10.19, 29.85], [-3.61, 7.44, 29.64], [-4.1, 4.92, 29.04], [-1.06, 8.41, 28.63], [-5.74, 8.69, 28.06], [-5.63, 4.39, 28.23], [-3.02, 9.45, 27.42], [-6.15, 6.06, 27.89], [-4.62, 4.31, 26.67]], "largest_force_eV_per_A": 0.055}, "notes_on_the_results": {"warnings": ["ScF₃'s bare levels, and so the dipole, are those of its partly filled plane, and may be far from a real surface's. So may the line-up, where the crystals hardly bond.", "BaGeF₆'s bare levels, and so the dipole, are those of its partly filled plane, and may be far from a real surface's. So may the line-up, where the crystals hardly bond.", "The joined cell has rearranged, moving an atom of F in ScF₃ by 3.2 Å, and another search could end elsewhere.", "Alone, the slab of ScF₃ has rearranged, moving an atom of F by 1.5 Å. Its bare levels are that slab's, and the work is measured against it."]}, "run_times": ["structure search with the learned potential PET-MAD and D3 (180 atoms): 715 s on 16 vCPUs (AMD EPYC).", "r²SCAN+rVV10 potentials and edges of a bulk crystal in our DFT code, 2 runs (4 to 8 atoms): 5 to 6 s each on 16 vCPUs (AMD EPYC).", "HSE06 band edges of a bulk crystal in our DFT code, 2 runs (4 to 8 atoms): 5 to 10 s each on 16 vCPUs (AMD EPYC, Intel Xeon).", "r²SCAN+rVV10 relaxation of a slab in our DFT code, 3 runs (84 to 180 atoms): 104 to 319 s each on 16 vCPUs (Intel Xeon).", "r²SCAN+rVV10 single point of a slab in our DFT code, 3 runs (84 to 180 atoms): 42 to 294 s each on 16 vCPUs (Intel Xeon)."]}